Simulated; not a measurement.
{"property": "how strain changes a point defect's energies", "host": "diamond", "formula": "C", "defect": "Pt on a site of C", "symbol": "Pt_C", "method": "Plane-wave PAW DFT, in a supercell of 256 sites with one k-point away from Γ, Gaussian smearing of 0.01 eV and no symmetry, at 0 K and without vibrations, dispersion or spin–orbit coupling. Each charge starts from its own lowest site, structure and spin, which a search of many sites, rebonded shapes and random moves had found in r²SCAN and HSE06, without strain. Other low shapes or spins were tried again here, and any that came lower was taken. HSE06 relaxed the atoms to 0.005 eV/Å without strain, and to 0.01 at each strain of the series. DD-r²SCAN and r²SCAN each moved the atoms again, without strain. Each method has its own lattice and elastic constants, and its cutoff's middle is 390 eV in HSE06, 570 eV in DD-r²SCAN and 570 eV in r²SCAN. DD-r²SCAN is a dielectric-dependent global hybrid on r²SCAN, whose 17.3% of exact exchange is the inverse of r²SCAN's optical permittivity. G₀W₀ gives only the slope of the host's gap, on r²SCAN's orbitals and lattice and among 6×6×6 k-points. Each relaxed cell was searched for lower electronic states, with an open shell's net spin held. A strained one starts from the unstrained structure and magnetic order, so another form may come lower under strain. Dipoles come from the stress less the perfect supercell's, averaged over the defect's own symmetry. Charged formation energies have Kumagai and Oba's correction, with r²SCAN's static permittivity and its slope in the strain. Their dipoles take the band edge's own slope, in place of the program's estimated offset.", "known_error": "Against measurements, and as a share of their mean size, HSE06 missed the volumes of 12 dopants in Si, Ge, GaAs and diamond by 20% on average, the pressure shifts of 16 levels in Si, Ge, GaAs and InP by 19%, and the traceless dipoles of 6 defects in Si and diamond by 26%, with every clear sign right. Most of those levels' shifts are largely the band's own. No other host was checked, and so no oxide or nitride.", "definitions": "Strain and stress are positive in tension. The conventional cell's a lies along x and its b in the plane of x and y, and tensors are listed as xx, yy, zz, yz, xz and xy. The elastic dipole is minus the formation energy's slope in the strain, with the atoms' chemical potentials fixed. The relaxation volume is that energy's slope in the pressure, where 1 Å³ is 6.24 meV/GPa. It's the crystal's change of volume at a fixed number of sites. An atom's listed neighbours are only its nearest, and may leave out bonds that are over about a tenth longer. A charged defect's values depend on where its electrons go, and have the Fermi level tied to the valence band's top unless they name the conduction band. Where a strain splits either edge, dipoles and slopes take its mean, while the series takes the highest valence state and the lowest conduction one. Under biaxial strain the crystal is a film on the named plane with a free face, and under uniaxial stress a bar along the named direction with free sides, both by linear elasticity. Slopes are for the printed orientation under each equivalent plane or direction. The series takes at each sign the one that lowers the energy most, as if the defect could turn. Each charge is oriented and turned by itself, so the difference of two charges' printed slopes needn't be a level's.", "notes": ["At the charge 0: Another spin lay close in the search, so the spin is uncertain.", "By the search it can also take the charge -2 and +2, at which it wasn't strained."], "host_crystal": {"space_group": "Fd-3m", "a_b_c_Å": {"HSE06": [3.545, 3.545, 3.545], "DD-r²SCAN": [3.546, 3.546, 3.546], "r²SCAN": [3.56, 3.56, 3.56]}, "volume_per_atom_Å3": {"HSE06": 5.57, "DD-r²SCAN": 5.57, "r²SCAN": 5.64}, "bulk_modulus_GPa": {"HSE06": 471, "DD-r²SCAN": 471, "r²SCAN": 451}, "elastic_constants_in_HSE06_GPa": {"C11": 1138, "C12": 137, "C44": 609}, "band_gap_eV": {"HSE06": 5.33, "DD-r²SCAN": 5.62, "r²SCAN": 4.36}, "gap_under_pressure_meV_per_GPa": {"HSE06": 5.3, "DD-r²SCAN": 5.5, "r²SCAN": 5.2, "G₀W₀": 6.2}, "dipole_to_add_per_unit_charge_for_the_conduction_band_in_HSE06_eV": [2.5, 2.5, 2.5, 0.0, 0.0, 0.0]}, "states": [{"charge": 1, "net_spin_μB": 1, "structure_in_HSE06": {"point_group_within_0.04_Å": "3m", "in_words": "One Pt has 4 C at 1.85 Å, and lies on a site of C, which in the perfect crystal has 4 neighbours at a mean 1.53 Å. The host's other largest moves are C by 0.43 Å. The largest moments, in μB, are 0.27 on Pt and 0.26 on C.", "nearest_atoms_Å": ["Pt 0.00 0.00 0.00", "C 1.07 -1.07 -1.07", "C -1.12 1.12 -0.95", "C -1.12 -0.95 1.12", "C 0.95 1.12 1.12"]}, "Bader_charges_and_volumes_in_HSE06": "Pt +0.48 e and 11.9 Å³", "elastic_dipole_eV": {"HSE06": [40.0, 40.0, 40.0, 4.4, -4.4, -4.4], "DD-r²SCAN": [40.6, 40.6, 40.6, 4.5, -4.5, -4.5], "r²SCAN": [39.9, 39.9, 39.9, 4.2, -4.2, -4.2]}, "relaxation_volume_Å3": {"HSE06": 13.6, "DD-r²SCAN": 13.8, "r²SCAN": 14.2}, "relaxation_volume_with_the_Fermi_level_at_the_conduction_band_Å3": {"HSE06": 14.5, "DD-r²SCAN": 14.7, "r²SCAN": 15.0}, "slopes_of_the_formation_energy": {"meV_per_%_of_biaxial_strain": {"(0 0 1), (0 1 0), (1 0 0)": {"HSE06": -704, "DD-r²SCAN": -722, "r²SCAN": -712}}, "meV_per_%_of_strain_under_uniaxial_stress": {"[1 1 0], [1 0 1], [0 1 -1]": {"HSE06": -304, "DD-r²SCAN": -312, "r²SCAN": -309}, "[1 -1 0], [1 0 -1], [0 1 1]": {"HSE06": -393, "DD-r²SCAN": -402, "r²SCAN": -393}}}}, {"charge": 0, "net_spin_μB": 0, "structure_in_HSE06": {"point_group_within_0.04_Å": "mm2", "in_words": "One Pt has 4 C at 1.83 to 1.87 Å, and lies 0.22 Å from a site of C, which in the perfect crystal has 4 neighbours at a mean 1.53 Å. The host's other largest moves are C by 0.42 Å and C by 0.42 Å.", "nearest_atoms_Å": ["Pt 0.00 0.00 0.00", "C -1.17 0.80 -1.17", "C 1.17 0.80 1.17", "C 1.00 -1.23 -1.00", "C -1.00 -1.23 1.00"]}, "Bader_charges_and_volumes_in_HSE06": "Pt +0.46 e and 11.9 Å³", "elastic_dipole_eV": {"HSE06": [47.7, 29.4, 47.7, 0.0, 17.6, 0.0], "DD-r²SCAN": [48.6, 29.7, 48.6, 0.0, 17.8, 0.0], "r²SCAN": [47.4, 29.4, 47.4, 0.0, 16.6, 0.0]}, "relaxation_volume_Å3": {"HSE06": 14.2, "DD-r²SCAN": 14.4, "r²SCAN": 14.7}, "slopes_of_the_formation_energy": {"meV_per_%_of_biaxial_strain": {"(0 0 1), (1 0 0)": {"HSE06": -656, "DD-r²SCAN": -675, "r²SCAN": -666}, "(0 1 0)": {"HSE06": -883, "DD-r²SCAN": -906, "r²SCAN": -884}}, "meV_per_%_of_strain_under_uniaxial_stress": {"[1 1 0], [1 -1 0], [0 1 1], [0 1 -1]": {"HSE06": -325, "DD-r²SCAN": -334, "r²SCAN": -329}, "[1 0 -1]": {"HSE06": -260, "DD-r²SCAN": -268, "r²SCAN": -268}, "[1 0 1]": {"HSE06": -614, "DD-r²SCAN": -628, "r²SCAN": -605}}}}, {"charge": -1, "net_spin_μB": 3, "structure_in_HSE06": {"point_group_within_0.04_Å": "-43m", "in_words": "One Pt has 4 C at 1.87 Å, and lies on a site of C, which in the perfect crystal has 4 neighbours at a mean 1.53 Å. The host's other largest moves are C by 0.34 Å, C by 0.34 Å, C by 0.34 Å and C by 0.34 Å. The largest moments, in μB, are 0.97 on Pt, 0.22 on C, 0.22 on C and 0.22 on C.", "nearest_atoms_Å": ["Pt 0.00 0.00 0.00", "C 1.08 -1.08 -1.08", "C -1.08 1.08 -1.08", "C -1.08 -1.08 1.08", "C 1.08 1.08 1.08"]}, "Bader_charges_and_volumes_in_HSE06": "Pt +0.30 e and 12.4 Å³", "elastic_dipole_eV": {"HSE06": [44.1, 44.1, 44.1, 0.0, 0.0, 0.0], "DD-r²SCAN": [44.8, 44.8, 44.8, 0.0, 0.0, 0.0], "r²SCAN": [43.7, 43.7, 43.7, 0.0, 0.0, 0.0]}, "relaxation_volume_Å3": {"HSE06": 15.0, "DD-r²SCAN": 15.2, "r²SCAN": 15.5}, "relaxation_volume_with_the_Fermi_level_at_the_conduction_band_Å3": {"HSE06": 14.1, "DD-r²SCAN": 14.4, "r²SCAN": 14.7}, "slopes_of_the_formation_energy": {"meV_per_%_of_biaxial_strain": {"(0 0 1), (0 1 0), (1 0 0)": {"HSE06": -775, "DD-r²SCAN": -797, "r²SCAN": -779}}, "meV_per_%_of_strain_under_uniaxial_stress": {"[1 1 0], [1 -1 0], [1 0 -1], [0 1 1], [1 0 1], [0 1 -1]": {"HSE06": -384, "DD-r²SCAN": -394, "r²SCAN": -384}}}}], "levels": [{"transition": "(+1/0)", "above_the_valence_band_eV": {"HSE06": 2.43, "DD-r²SCAN": 2.63, "r²SCAN": 2.05}, "growth_of_its_distance_from_the_valence_band_meV_per_GPa": {"HSE06": 3, "DD-r²SCAN": 4, "r²SCAN": 3}, "growth_of_its_distance_from_the_conduction_band_meV_per_GPa": {"HSE06": 2, "DD-r²SCAN": 2, "r²SCAN": 2}}, {"transition": "(0/-1)", "above_the_valence_band_eV": {"HSE06": 3.81, "DD-r²SCAN": 3.85, "r²SCAN": 3.22}, "growth_of_its_distance_from_the_valence_band_meV_per_GPa": {"HSE06": 5, "DD-r²SCAN": 5, "r²SCAN": 5}, "growth_of_its_distance_from_the_conduction_band_meV_per_GPa": {"HSE06": 0, "DD-r²SCAN": 0, "r²SCAN": 0}}], "agreement_of_the_methods": "Each of the defect's volumes and slopes has 3 methods. Of the 16 that aren't close to zero, they agree on every sign, and their range is a median 3% of the largest size. They agree on the order of the charges' volumes.", "series_in_HSE06": {"hydrostatic_pressure": {"volume_change_%": [-1.5, 0.0, 1.5], "pressure_GPa": [7.27, 0.0, -6.85], "band_gap_eV": [5.365, 5.327, 5.29], "charge_+1": {"change_in_formation_energy_meV": [609, 0, -592], "the_same_at_the_conduction_band_meV": [647, 0, -628], "mean_distance_from_Pt_to_its_4_nearest_C_Å": [1.846, 1.852, 1.859]}, "charge_0": {"change_in_formation_energy_meV": [632, 0, -615], "mean_distance_from_Pt_to_its_4_nearest_C_Å": [1.847, 1.853, 1.859]}, "charge_-1": {"change_in_formation_energy_meV": [670, 0, -652], "mean_distance_from_Pt_to_its_4_nearest_C_Å": [1.868, 1.874, 1.881]}, "(+1/0)_above_the_valence_band_eV": [2.451, 2.427, 2.404], "(0/-1)_above_the_valence_band_eV": [3.845, 3.808, 3.77]}, "biaxial_strain_on_(0 0 1)_unless_another_is_named": {"strain_%": [-2.0, -1.0, 0.0, 1.0, 2.0], "stress_GPa": [-26.75, -12.89, 0.0, 11.97, 23.08], "volume_change_per_unit_strain": 1.76, "band_gap_eV": [5.068, 5.2, 5.327, 4.951, 4.59], "rise_of_the_valence_top_beyond_its_mean_slope_meV": [146, 69, 0, 130, 254], "what_spin–orbit_coupling_would_add_to_that_rise_meV": [0, 0, 0, -5, -5], "charge_+1": {"change_in_formation_energy_meV": [1505, 757, 0, -611, -1231], "the_same_at_the_conduction_band_meV": [1246, 630, 0, -987, -1968], "mean_distance_from_Pt_to_its_4_nearest_C_Å": [1.836, 1.844, 1.852, 1.859, 1.866]}, "charge_0": {"plane": ["(0 0 1)", "(0 0 1)", null, "(0 1 0)", "(0 1 0)"], "change_in_formation_energy_meV": [1260, 639, 0, -872, -1723], "mean_distance_from_Pt_to_its_4_nearest_C_Å": [1.839, 1.846, 1.853, 1.86, 1.868]}, "charge_-1": {"change_in_formation_energy_meV": [1435, 713, 0, -898, -1776], "mean_distance_from_Pt_to_its_4_nearest_C_Å": [1.859, 1.867, 1.874, 1.882, 1.89]}, "(+1/0)_above_the_valence_band_eV": [2.183, 2.309, 2.427, 2.166, 1.935], "(0/-1)_above_the_valence_band_eV": [3.983, 3.882, 3.808, 3.782, 3.755]}, "uniaxial_stress_along_[1 1 0]_unless_another_is_named": {"strain_%": [-1.0, 0.0, 1.0], "stress_GPa": [-12.67, 0.0, 11.93], "volume_change_per_unit_strain": 0.87, "band_gap_eV": [5.246, 5.327, 5.129], "rise_of_the_valence_top_beyond_its_mean_slope_meV": [52, 0, 63], "what_spin–orbit_coupling_would_add_to_that_rise_meV": [-4, 0, -4], "charge_+1": {"direction": ["[1 1 0]", null, "[1 -1 0]"], "change_in_formation_energy_meV": [358, 0, -376], "the_same_at_the_conduction_band_meV": [277, 0, -574], "mean_distance_from_Pt_to_its_4_nearest_C_Å": [1.849, 1.852, 1.855]}, "charge_0": {"direction": ["[1 0 -1]", null, "[1 0 1]"], "change_in_formation_energy_meV": [259, 0, -608], "mean_distance_from_Pt_to_its_4_nearest_C_Å": [1.85, 1.853, 1.857]}, "charge_-1": {"change_in_formation_energy_meV": [332, 0, -445], "mean_distance_from_Pt_to_its_4_nearest_C_Å": [1.87, 1.874, 1.878]}, "(+1/0)_above_the_valence_band_eV": [2.329, 2.427, 2.195], "(0/-1)_above_the_valence_band_eV": [3.881, 3.808, 3.971]}}, "run_times": ["HSE06 relaxation and search for lower states of the perfect supercell, in the DFT code (256 atoms): 571 s on 8 vCPUs (AMD EPYC).", "HSE06 relaxation and search for lower states, in the DFT code, 4 runs (256 atoms): 28 to 46 s each on one H100.", "HSE06 relaxations and searches for lower states under strain of the perfect supercell, in the DFT code, 3 runs (256 atoms): 35 to 52 s each on one H200.", "HSE06 relaxations and searches for lower states under strain of the perfect supercell, in the DFT code, 4 runs (256 atoms): 32 to 60 s each on one H100.", "HSE06 relaxations and searches for lower states under strain, in the DFT code, 3 runs (256 atoms): 134 to 191 s each on one H100.", "r²SCAN relaxation and search for lower states of the perfect supercell, in the DFT code (256 atoms): 198 s on 8 vCPUs (AMD EPYC).", "r²SCAN relaxation, in the DFT code, 2 runs (256 atoms): 77 to 255 s each on 8 vCPUs (Intel Xeon).", "HSE06 relaxation, in the DFT code, 2 runs (256 atoms): 12 to 14 s each on one H100.", "DD-r²SCAN relaxation and search for lower states of the perfect supercell, in the DFT code (256 atoms): 31 s on one H200.", "DD-r²SCAN relaxation and search for lower states, in the DFT code, 3 runs (256 atoms): 33 to 60 s each on one H100.", "r²SCAN relaxation and search for lower states, in the DFT code, 3 runs (256 atoms): 221 to 601 s each on 8 vCPUs (Intel Xeon)."]}